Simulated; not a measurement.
{"formula": "Ac2AuAs2O", "space_group": "C2/m", "property": "Bader charges", "method": {"name": "r²SCAN, with Bader's analysis of the density", "program": "our DFT code", "known_error": "In our tests on over 100 crystals, our DFT code's and VASP's mean charges of an element differed by 0.01 e in the median, and by about 0.3 e at most, in perchlorates, where our DFT code's match a calculation with all the electrons."}, "notes": ["Sites are numbered by element in the order of the structure's list, and are given only where an element's atoms differ by 0.05 e or more.", "A Bader charge is not an oxidation state: in a salt it's usually smaller, and in an alloy it also counts how the atoms share the space.", "Our own script averages the atoms' charges, and gives any maximum of the density on a bond between two like atoms of a non-metal or metalloid to those atoms.", "The values leave out spin–orbit coupling."], "caution": "The crystal's structure or ground state is in some doubt; see the notes after the results.", "structure": {"cell": {"a": 16.223, "b": 4.483, "c": 10.655, "beta": 130.94}, "sites": [["Ac", "4i", 0.133, 0, 0.3142], ["Ac", "4i", 0.1762, 0, 0.7375], ["Au", "4i", 0.4131, 0, 0.1258], ["As", "4i", 0.1439, 0, 0.0227], ["As", "4i", 0.4497, 0, 0.5497], ["O", "4i", 0.2756, 0, 0.6281]], "relaxed_in": "r²SCAN", "starting_structure": "a guess, made by putting other elements into another crystal's structure, and relaxing or resizing it with learned potentials"}, "values": {"mean_charges_e": {"Ac": 2.0, "Au": -0.6, "As": -0.97, "O": -1.45}, "charges_of_unlike_sites_e": {"Ac1": 2.08, "Ac2": 1.92, "As1": -1.0, "As2": -0.94}, "mean_basin_volumes_Å3": {"Ac": 24.0, "Au": 26.8, "As": 28.1, "O": 15.3}}, "ground_state": {"method": "r²SCAN", "program": "our DFT code", "energy_above_hull_meV_per_atom": 0, "magnetic_order": "none"}, "notes_on_the_results": {"notes": ["The remaining notes are on the crystal's structure and ground state.", "In r²SCAN, a gap as narrow as this crystal's is often half the real one, or less."]}, "run_times": {"this_property": ["Our DFT code, r²SCAN single point with Bader charges (12 atoms, 135 k-points): 90 s on 4 vCPUs (Intel Xeon)."]}}